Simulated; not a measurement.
{"formula": "La6MnSn2S14", "space_group": "P3", "property": "effective masses", "method": {"name": "r²SCAN without spin–orbit coupling or phonons, as the bare bands' conductivity masses, averaged over each edge's carriers at 300 K", "program": "The DFT code and BoltzTraP2 26.3.1"}, "notes": ["A carrier's mass is the harmonic mean over directions.", "The distance to the next band is the least at one k-point, among the states within 0.1 eV of the edge.", "A density-of-states mass is that of one band with both spins which would hold as many carriers.", "The moments are held in their order, which a real crystal may have lost at 300 K. Another order, even of nearly the same energy, can halve or double a heavy mass.", "The remaining notes are on the crystal's structure and ground state.", "r²SCAN can choose the wrong magnetic order, or give one to a crystal that really has none."], "caution": "Some of these results are doubtful; see the notes after them.", "structure": {"cell": {"a": 10.364, "c": 6.049}, "sites": [["La", "3d", 0.1338, 0.3559, 0], ["La", "3d", 0.3574, 0.2248, 0.4959], ["Mn", "1a", 0, 0, 0.7218], ["Sn", "1b", "1/3", "2/3", 0.578], ["Sn", "1c", "2/3", "1/3", 0.0705], ["S", "1b", "1/3", "2/3", 0.189], ["S", "1c", "2/3", "1/3", 0.6822], ["S", "3d", 0.092, 0.2451, 0.484], ["S", "3d", 0.092, 0.5755, 0.7424], ["S", "3d", 0.2444, 0.1501, 0.9539], ["S", "3d", 0.5145, 0.0924, 0.2362]], "relaxed_in": "r²SCAN", "starting_structure": "a guess, made by putting other elements into another crystal's structure, and relaxing or resizing it with learned potentials"}, "values": {"electron_mass_mₑ": 3.4, "electron_masses_by_direction_mₑ": {"in the ab plane": 7.2, "along c": 1.6}, "electron_density_of_states_mass_mₑ": 3.7, "effective_density_of_conduction_states_at_300_K_per_cm3": 1.8e+20, "conduction_bottom_at": "L", "distance_to_the_next_conduction_band_of_its_spin_eV": 0.08, "distance_to_the_conduction_bottom_of_the_other_spin_eV": 0.08, "hole_mass_mₑ": 5.7, "hole_masses_by_direction_mₑ": {"in the ab plane": 5.7, "along c": 5.9}, "hole_density_of_states_mass_mₑ": 5.6, "effective_density_of_valence_states_at_300_K_per_cm3": 3.3e+20, "valence_top_at": "M", "distance_to_the_next_valence_band_of_its_spin_eV": 0.0, "distance_to_the_valence_top_of_the_other_spin_eV": 0.54}, "ground_state": {"method": "r²SCAN", "program": "dft", "energy_above_hull_meV_per_atom": 0, "magnetic_order": "ferromagnetic", "kind_of_order_is_decided_in_this_method": false}, "notes_on_the_results": {"notes": ["The remaining notes are on the crystal's structure and ground state.", "The magnetic order is undecided, since the lowest states are too close to rank with confidence.", "The gap depends on the order: in r²SCAN and on the same k-points, another state, with opposed spins and no net moment, has a gap that is 0.14 eV wider.", "Without a U, the gap in r²SCAN of a compound with moments on an open d shell can be several times too narrow."], "on_the_method": {"known_error": "We have no test on magnets or on bands as narrow as its electrons' and holes', whose masses depend strongly on the functional, and whose real carriers often hop as small polarons."}}, "run_times": {"this_property": ["r²SCAN single point with band energies, 7 runs (23 atoms, 72 k-points, spin-polarised): from 42 s (bands at 1 k-point) to 11 min (bands at 320 k-points) on 16 vCPUs, summing to 33 min.", "BoltzTraP2, band interpolation and Boltzmann transport (23 atoms, 10 bands, 371 irreducible k-points): 16 s on 4 vCPUs (AMD EPYC).", "Together these used 8.8 vCPU-hours."]}}